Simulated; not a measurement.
{"property": "binding of a point defect to a dislocation", "host": "Al", "host_structure": "fcc", "dislocation": "1/2⟨110⟩ 60° dislocation", "burgers_vector": "1/2⟨110⟩, 2.84 Å long", "line": "⟨110⟩", "glide_plane": "{111}", "defect": "Ti in place of Al", "series": ["Substitutes for Al, and its vacancy, at the 1/2⟨110⟩ 60° dislocation in Al, by defect", "Ti in place of Al at the dislocations of Al, by dislocation", "Substitutional Ti at the 1/2⟨110⟩ 60° dislocation in fcc elements, by host"], "definition": "The defect's energy in the perfect crystal less that at its best place found at the core, each over the same cell without it, so that a positive value means attraction. The defect is defined by the atoms added and removed, and may take any shape.", "cell": "A periodic cell of 630 atoms, 8.5 Å long along the line, has two straight dislocations of opposite sign. Each lies 24 Å from the nearest other, and the cell was strained to cancel its mean normal stresses across the line, which leaves shear stresses of up to 0.4 GPa. Like dislocations repeat every 43 Å on a glide plane, which makes a split or spread core narrower than a lone one. One dislocation takes the defect.", "method": "Plane-wave PAW DFT in our DFT code, at 0 K, with no vibrations or spin–orbit coupling. Every run has a cutoff of 330 eV (the middle of its fade, and below the program's default for many elements) and Gaussian smearing of 0.25 eV. PBEsol relaxed the structures, at its own lattice. The values in r²SCAN and RPBE are single points on those, scaled to each one's own volume. Each supercell's energy follows our DFT code's search for lower electronic states, magnetic ones included. The reference is a perfect supercell of 243 atoms with the same length along the line. Forces are under 0.02 eV/Å, with the atoms over 11 Å across the line from the defect held, on a 1×1×2 k-mesh that is shifted by a quarter step. Half-shifted meshes of 2×2×7 and 3×3×7 in the two cells, run from the same moments with no new search, change PBEsol's binding by +0.01 eV, which is added to each method's value. They also decide between places within 0.08 eV.", "search": "At the core the learned potential PET-MAD made 39 relaxations, from unlike sites and from random leaps. DFT relaxed 6 structures: the lowest of those and some sites picked for their strain or bonding. The perfect crystal was searched likewise, with 1 in DFT.", "known_errors": "This kind of calculation narrowly missed its check against measurements. r²SCAN gave 9 of 13 bindings within a factor of 1.5 (median error 18%), while H in Al, N in Fe, O in Ta and Ag in Al were 36 to 70% too weak. Differences between like cases had 13 of 16 signs right, but a median error of 53%, where 50% was allowed. That covers only the hosts Al, Fe, Ni, Cu, Ag, Ta and W. In a test with embedded-atom potentials, this cell bound a vacancy 15% more strongly in Al and 26% more strongly in Cu than a cell over twice as wide. In 5 DFT repeats, a line at least half as long again changed the binding by 0.015 eV (3%) on average. In 11 random cases, a search twice as wide and from another seed changed none by over 0.03 eV (3%). On nine bindings in Al, Cu, Mo and W, eight of them in smaller cells, r²SCAN in VASP differed by 0.012 eV (2%) on average, and by at most 0.035 eV (9%). On 27 in Al, Nb and Ta it differed by 0.029 eV (4%) on average, and most for Fe, whose moments differed too: by 0.12 eV (14%) in Ta, and by 0.23 eV in Nb, where our DFT code found no binding. In 58 tests of r²SCAN, PBEsol and RPBE on small cells, these settings gave forces within 0.5% of those at 600 eV with the default cores.", "doubts": ["Some of these results are doubtful; see the notes after them."], "binding_energy_eV": {"PBEsol": 0.0, "r²SCAN": 0.01, "RPBE": -0.01}, "agreement": "At least one is within 0.03 eV of zero, so the sign is unsure. They span 0.02 eV, or 300% of their mean size.", "by_place": {"about": "PBEsol's binding at each unlike place that it relaxed, on the relaxations' mesh, plus the finer meshes' change of the best place's binding. So the other rows can be 0.1 eV off.", "columns": ["x from the core's middle (Å)", "y", "the clean site's volume (% over the crystal's)", "nearest atoms", "binding (eV)"], "rows": [[-0.4, -0.9, -1.8, "12 Al at 2.69–3.01 Å", 0.0], [6.2, -12.6, -0.1, "12 Al at 2.79–2.81 Å", 0.02, "between the dislocations"], [-1.9, -3.4, -2.6, "12 Al at 2.73–2.84 Å", -0.01], [2.0, -0.9, -1.1, "12 Al at 2.70–2.93 Å", -0.01], [-2.7, -0.9, -2.3, "12 Al at 2.70–3.29 Å", -0.07], [-2.6, 1.3, 8.2, "13 Al at 2.71–3.17 Å", -0.12]]}, "structures_in_PBEsol": {"about": "Of the main states. Atoms are given in Å from the guest, with z along the line, and at the core y normal to {111}. The crystal's nearest neighbours are 2.84 Å apart. A Löwdin charge depends on its basis, and suits only a comparison of the two places.", "clean_core": {"atoms_unlike_the_crystal's_by_common_neighbour_analysis_in_2.84_ang_of_line": {"hcp": 4, "other": 4}}, "at_the_core": {"ang_from_the_core's_middle": 1.0, "side": "the extra half-plane's (compressed)", "clean_site's_Voronoi_volume_percent_over_the_crystal's": -1.8, "nearest_atoms": "12 Al at 2.69–3.01 Å", "ang_off_its_site": 0.1, "host_atoms_that_moved_over_0.3_bonds": 0, "Lowdin_charge_e": 0.46, "moment_added_to_the_cell_muB": 0.0, "atoms": ["Ti 0.00 0.00 0.00", "Al -2.29 -0.11 -1.40", "Al 2.36 -0.05 1.32", "Al -2.29 -0.12 1.44", "Al 0.59 2.30 -1.32", "Al 2.35 -0.01 -1.46", "Al 0.03 -0.09 2.78", "Al 0.01 -0.04 -2.80", "Al 0.58 2.29 1.54", "Al 0.84 -2.38 1.29", "Al -1.52 -2.39 -0.06", "Al 0.83 -2.36 -1.51", "Al -1.99 2.26 0.10", "Al 3.25 2.33 0.22", "Al -1.54 -2.47 2.78", "Al 3.24 -2.42 -0.20", "Al -1.54 -2.47 -2.92", "Al -2.20 2.30 -2.76"]}, "in_the_perfect_crystal": {"nearest_atoms": "12 Al at 2.80–2.81 Å", "ang_off_its_site": 0.0, "host_atoms_that_moved_over_0.3_bonds": 0, "Lowdin_charge_e": 0.48, "moment_added_to_the_cell_muB": 0.0, "atoms": ["Ti 0.00 0.00 0.00", "Al -1.62 -2.29 0.00", "Al 0.00 0.00 2.80", "Al 1.62 2.29 0.00", "Al 0.00 0.00 -2.80", "Al -0.80 2.29 1.41", "Al 0.80 -2.29 -1.41", "Al 0.80 -2.29 1.41", "Al -0.80 2.29 -1.41", "Al -2.43 0.00 1.41", "Al 2.43 0.00 -1.41", "Al 2.43 0.01 1.41", "Al -2.43 0.00 -1.41", "Al 3.30 -2.33 0.00", "Al -3.30 2.33 0.00", "Al -1.66 -2.34 2.85", "Al 1.66 2.34 -2.85", "Al 1.66 2.34 2.85", "Al -1.66 -2.34 -2.85"]}}, "notes_on_the_results": {"doubts": ["The defect is hardly bound or is repelled, so the value is only that of the best place tried, 1 Å from the core's middle, and would tend to zero farther out."]}, "run_times": ["PBEsol relaxation of the host alone in the dipole's cell, with a search for lower electronic states, in our DFT code (630 atoms): 513 s on 32 vCPUs (AMD EPYC).", "a search of a defect's sites and shapes, with the learned potential PET-MAD, 2 runs (243 to 630 atoms): 119 to 216 s each on 16 vCPUs (AMD EPYC, Intel Xeon).", "PBEsol relaxation of the defect in the dipole's cell, with a search for lower electronic states, in our DFT code, 6 runs (630 atoms): 41 to 44 s each on one H100.", "PBEsol single point of the host alone in the dipole's cell, on a finer mesh, in our DFT code (630 atoms): 22 s on one H100.", "PBEsol single point of the defect in the dipole's cell, on a finer mesh, in our DFT code, 3 runs (630 atoms): 27 to 29 s each on one H100.", "r²SCAN single point of the defect in the dipole's cell, with a search for lower electronic states, in our DFT code (630 atoms): 51 s on one H100.", "r²SCAN single point of the host alone in the dipole's cell, with a search for lower electronic states, in our DFT code (630 atoms): 591 s on 32 vCPUs (AMD EPYC).", "RPBE single point of the defect in the dipole's cell, with a search for lower electronic states, in our DFT code (630 atoms): 34 s on one H100.", "RPBE single point of the host alone in the dipole's cell, with a search for lower electronic states, in our DFT code (630 atoms): 409 s on 32 vCPUs (AMD EPYC).", "PBEsol relaxation of the host alone in the perfect supercell, with a search for lower electronic states, in our DFT code (243 atoms): 136 s on 8 vCPUs (AMD EPYC).", "PBEsol relaxation of the defect in the perfect supercell, with a search for lower electronic states, in our DFT code (243 atoms): 13 s on one H100.", "PBEsol single point of the host alone in the perfect supercell, on a finer mesh, in our DFT code (243 atoms): 67 s on 32 vCPUs (AMD EPYC).", "PBEsol single point of the defect in the perfect supercell, on a finer mesh, in our DFT code (243 atoms): 13 s on one H100.", "r²SCAN single point of the defect in the perfect supercell, with a search for lower electronic states, in our DFT code (243 atoms): 14 s on one H100.", "r²SCAN single point of the host alone in the perfect supercell, with a search for lower electronic states, in our DFT code (243 atoms): 176 s on 8 vCPUs (AMD EPYC).", "RPBE single point of the defect in the perfect supercell, with a search for lower electronic states, in our DFT code (243 atoms): 10 s on one H100.", "RPBE single point of the host alone in the perfect supercell, with a search for lower electronic states, in our DFT code (243 atoms): 156 s on 8 vCPUs (AMD EPYC)."]}